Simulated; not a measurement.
{"material": "amorphous Si₈₅Mg₁₅ oxide", "family": "silicate, aluminate and oxynitride glasses", "design": {"Al": 0, "Mg": 15, "Sr": 0, "La": 0, "Y": 0, "Sc": 0, "Ta": 0, "Ti": 0, "nitrogen": 0}, "nominal_atomic_percent": {"Si": 29.82, "Mg": 5.26, "O": 64.91}, "method": "One small cell of this glass, which a learned potential quenched from the melt. r²SCAN in the DFT code relaxed the atoms without spin, in a cell whose volume the potential had set, and HSE06 was run on the result. A gap lies between a cell's highest filled and lowest empty levels at Γ, so tail and defect states count. The formation energy is from the elements' crystals and O₂ and N₂ molecules, with no correction. The quench is many orders of magnitude faster than any real melt's, and the glass has no hydrogen or pores, so a deposited film may be denser or lighter. This composition may crystallise or unmix when it is really melted.", "check_against_measurements": "None of these values has been checked against measurements.", "atoms_in_the_cell": {"Mg": 4, "O": 52, "Si": 24}, "shows_crystalline_order": false, "formation_energy_ev_per_atom": -2.905, "r2scan_gap_ev": 4.764, "hse06_gap_ev": 5.839, "relaxation": {"converged": true, "steps": 13, "energy_change_ev": -0.161, "largest_force_left_ev_per_angstrom": 0.027}, "structure_from_the_learned_potential": {"cubic_cell_side_angstrom": 10.555, "positions_angstrom": {"Mg": [[10.501, 9.876, 1.45], [0.685, 7.179, 0.453], [2.014, 2.277, 8.368], [8.361, 8.775, 9.733]], "O": [[9.752, 8.032, 1.651], [8.783, 5.946, 8.265], [8.002, 6.811, 0.16], [7.096, 5.261, 4.884], [9.205, 0.804, 8.021], [4.248, 4.716, 1.875], [9.281, 10.363, 10.445], [5.053, 9.922, 1.96], [3.761, 1.702, 8.274], [1.047, 0.57, 9.23], [8.352, 7.603, 4.863], [1.444, 3.662, 9.494], [6.536, 0.598, 3.724], [1.112, 2.921, 3.891], [8.612, 3.334, 7.394], [2.689, 2.205, 5.86], [3.872, 0.75, 3.903], [6.93, 9.699, 5.861], [6.27, 2.562, 8.304], [2.154, 8.915, 8.198], [1.282, 9.051, 0.294], [8.039, 1.458, 5.7], [9.802, 5.405, 4.817], [3.433, 7.755, 6.105], [2.763, 2.489, 1.787], [0.672, 0.857, 2.25], [4.486, 5.469, 5.601], [5.241, 2.151, 2.138], [4.783, 9.144, 7.988], [1.862, 6.105, 4.887], [9.784, 2.415, 9.991], [6.374, 4.893, 7.375], [7.106, 8.289, 2.063], [3.157, 10.287, 6.212], [3.511, 9.995, 10.111], [4.616, 3.06, 10.389], [3.832, 6.841, 3.495], [10.154, 7.806, 9.299], [0.41, 3.421, 1.504], [5.712, 0.657, 9.674], [8.341, 6.029, 2.717], [0.259, 6.771, 6.824], [0.059, 1.898, 6.194], [9.996, 5.128, 10.497], [8.562, 8.33, 7.383], [6.271, 7.267, 6.385], [1.045, 4.189, 6.29], [5.34, 1.291, 5.947], [4.759, 7.27, 1.234], [7.545, 4.339, 9.684], [2.211, 6.393, 1.319], [6.074, 8.858, 10.282]], "Si": [[8.577, 5.548, 9.826], [5.151, 0.713, 2.878], [3.787, 1.026, 5.512], [5.686, 8.567, 1.327], [0.579, 5.63, 5.71], [9.937, 0.894, 9.473], [7.238, 3.799, 8.159], [9.714, 7.228, 7.888], [6.026, 5.691, 6.047], [3.404, 6.556, 5.014], [3.394, 8.992, 7.12], [8.405, 6.047, 4.334], [8.343, 7.293, 1.733], [0.22, 3.642, 10.487], [4.182, 3.158, 1.399], [9.098, 1.896, 6.816], [1.217, 2.79, 5.47], [1.244, 2.324, 2.366], [3.656, 6.27, 1.948], [7.514, 8.245, 6.107], [4.984, 9.811, 9.456], [6.713, 0.64, 5.322], [1.985, 9.738, 9.611], [5.021, 2.052, 9.162]]}}, "structure_relaxed_by_dft": {"cubic_cell_side_angstrom": 10.555, "positions_angstrom": {"Mg": [[10.498, 9.998, 1.448], [0.675, 7.203, 0.426], [2.165, 2.437, 8.466], [8.594, 8.792, 10.057]], "O": [[9.472, 8.227, 1.445], [8.701, 6.006, 8.262], [7.907, 6.72, 0.175], [7.169, 5.252, 4.854], [9.346, 0.86, 7.933], [4.156, 4.713, 1.873], [9.353, 10.516, 10.412], [4.953, 9.889, 2.034], [3.835, 1.686, 8.322], [1.138, 0.646, 9.232], [8.397, 7.592, 4.803], [1.583, 3.832, 9.579], [6.445, 0.588, 3.73], [1.346, 3.007, 3.845], [8.645, 3.339, 7.303], [2.609, 2.118, 5.969], [3.789, 0.805, 3.929], [6.904, 9.64, 5.806], [6.371, 2.464, 8.292], [2.171, 8.907, 8.256], [1.254, 9.091, 0.309], [7.936, 1.438, 5.711], [9.858, 5.379, 4.85], [3.476, 7.686, 6.194], [2.721, 2.473, 1.588], [0.651, 0.932, 2.31], [4.554, 5.451, 5.567], [5.168, 2.13, 2.12], [4.777, 9.191, 8.027], [1.903, 6.041, 4.97], [9.921, 2.527, 9.86], [6.365, 4.784, 7.32], [6.898, 8.095, 2.15], [3.119, 10.192, 6.184], [3.508, 10.033, 10.149], [4.698, 3.101, 10.363], [3.79, 6.835, 3.522], [10.15, 7.814, 9.301], [0.378, 3.481, 1.51], [5.753, 0.647, 9.759], [8.503, 6.027, 2.704], [0.286, 6.681, 6.912], [10.487, 1.896, 5.864], [10.003, 5.187, 10.444], [8.674, 8.367, 7.268], [6.382, 7.201, 6.404], [1.039, 4.103, 6.336], [5.274, 1.195, 5.982], [4.529, 7.29, 1.2], [7.586, 4.266, 9.635], [2.049, 6.355, 1.442], [5.997, 8.84, 10.371]], "Si": [[8.55, 5.527, 9.805], [5.057, 0.72, 2.894], [3.72, 0.975, 5.55], [5.528, 8.52, 1.375], [0.613, 5.57, 5.782], [10.032, 0.99, 9.402], [7.284, 3.739, 8.115], [9.697, 7.241, 7.893], [6.092, 5.651, 6.019], [3.436, 6.529, 5.056], [3.396, 8.961, 7.17], [8.484, 6.03, 4.322], [8.213, 7.26, 1.724], [0.297, 3.741, 10.482], [4.159, 3.169, 1.344], [9.102, 1.897, 6.705], [1.219, 2.763, 5.406], [1.263, 2.382, 2.32], [3.523, 6.248, 1.986], [7.576, 8.228, 6.062], [4.981, 9.826, 9.512], [6.636, 0.598, 5.326], [1.991, 9.777, 9.643], [5.103, 2.034, 9.191]]}}, "run_times": ["a learned potential's quench at 7 K/ps in LAMMPS, 4 melts to a run, 4 runs (399 atoms): 3,526 to 4,240 s each on 4 vCPUs (AMD EPYC, Intel Xeon).", "a learned potential's quench of 6 small cells in LAMMPS (80 atoms): 248 s on 4 vCPUs (AMD EPYC).", "r²SCAN relaxation, 6 runs (80 to 82 atoms): 22 to 57 s each on 16 vCPUs (AMD EPYC).", "r²SCAN single point, 6 runs (80 to 82 atoms): 6 to 34 s each on 16 vCPUs (AMD EPYC, Intel Xeon).", "HSE06 single point, 6 runs (80 to 82 atoms): 16 to 47 s each on 16 vCPUs (AMD EPYC, Intel Xeon)."]}